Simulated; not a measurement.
{"formula": "CaCu2In3", "space_group": "Cmcm", "property": "orbital make-up of the electronic states", "method": {"name": "r²SCAN, with Löwdin's projections of the states", "program": "our DFT code", "known_error": "In our tests on 61 crystals, our DFT code and VASP agreed within 0.05 eV on a centre and 1 point on a share nine times in ten, but another choice of orbitals often changes a share by 10 to 60% of itself, and typically moves a centre by 0.1 eV, or by 0.3 for an early metal's d and 0.7 for a metal's p."}, "notes": ["Our DFT code projects the states on free atoms' orbitals, made orthogonal by Löwdin's method, and our own script averages over energy, so counts and shares are approximate.", "A shell's centre is the mean energy of the middle 80% of its filled states, over all its element's atoms, and its marks are the means around their 10% and 90% points. Its count includes its share of the bonds, so a formally empty shell has one too.", "Energies are from the Fermi level, and states are counted down to −12 eV, or −17 for In 5s and In 5p. A shell may have gaps between its marks, so its centre is a mean and needn't be a level. Weight in a distant band can pull a mark far out, and the centre too.", "Densities of states are of both spins, and are converged to about 5%, except beside narrow peaks and in dips. Those at the Fermi level are averaged over about 0.1 eV, so beside a steep edge they take in its tail.", "The rest of the states lies in shells that aren't named, such as most elements' outer s, or in no orbital, as between the atoms. Most metals' empty p shells aren't projected on, so their neighbours' counts and shares take in part of that weight.", "The empty d shell of Ca is projected on for the shares, and not for the counts.", "The d shell of Ca is wide enough to take in part of the neighbours' states, so its weight at the Fermi level can be too high.", "These states are calculated without spin–orbit coupling, which would split In 5p."], "structure": {"cell": {"a": 10.558, "b": 8.924, "c": 5.433}, "sites": [["Ca", "4c", 0, 0.1557, 0.25], ["Cu", "8e", 0.2779, 0, 0], ["In", "4c", 0, 0.5464, 0.25], ["In", "8g", 0.1835, 0.7783, 0.25]], "relaxed_in": "r²SCAN", "starting_structure": "a guess, made by putting other elements into a known structure and scaling its cell"}, "values": {"filled_shells": {"Cu 3d": {"electrons_per_atom": 9.8, "centre_eV": -3.3, "lower_mark_eV": -4.0, "upper_mark_eV": -2.5}, "In 5s": {"electrons_per_atom": 1.2, "centre_eV": -6.1, "lower_mark_eV": -9.0, "upper_mark_eV": -1.9}, "In 5p": {"electrons_per_atom": 2.6, "centre_eV": -3.11, "lower_mark_eV": -7.2, "upper_mark_eV": -0.6}}, "states_at_the_fermi_level_per_eV_per_atom": 0.21, "mean_states_per_eV_per_atom_in_ranges_from_the_fermi_level": {"−1.5 to 0 eV": 0.38, "−0.3 to 0 eV": 0.26, "0 to 0.3 eV": 0.18, "0 to 1.5 eV": 0.35}, "shares_at_the_fermi_level_percent": {"In 5p": 57, "Ca 3d": 18, "Cu 3d": 10, "In 5s": 6, "the rest": 10}, "states_at_the_fermi_level_per_eV_per_atom_of_its_element": {"Ca 3d": 0.22, "Cu 3d": 0.063, "In 5s": 0.024, "In 5p": 0.23}}, "ground_state": {"method": "r²SCAN", "program": "our DFT code", "energy_above_hull_meV_per_atom": 105, "magnetic_order": "none"}, "notes_on_the_results": {"notes": ["Within 1.5 eV of the Fermi level the density of states, per eV and atom and averaged over about 0.1 eV, is highest (0.65) at +1.25 eV. Within 1.5 eV of the Fermi level it is lowest (0.18) at +0.10 eV."]}, "run_times": {"this_property": ["Our DFT code, r²SCAN single point with density of states, 2 runs (12 atoms, 175 k-points, 1,200-point k-mesh for the density of states): 33 to 40 s each on 16 vCPUs (AMD EPYC).", "Of these, the runs added for the analysis of the shells (methods run: r²SCAN) used 11 vCPU-minutes.", "Of these, the runs added for the analysis of the Fermi level (methods run: r²SCAN) used 8.8 vCPU-minutes.", "A calculation may also rest on runs that weren't added for it."]}}